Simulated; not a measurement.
{"subject": "Diffusion of C along the Σ3 (111)[1-10] symmetric tilt boundary of Rh (fcc)", "series": ["Solutes and the host's own atoms diffusing along the Σ3 (111)[1-10] symmetric tilt boundary of Rh (fcc), in which the moving element changes", "Diffusion of C along grain boundaries of Rh (fcc), in which the boundary changes", "Diffusion of C along the Σ3 (111)[1-10] symmetric tilt boundary of metals, in which the host changes"], "method": "Plane-wave PAW r²SCAN, at a cutoff of 450 eV, with no spin–orbit coupling, zero-point energy, tunnelling or entropy. The periodic cell has 144 sites and one defect, 9.3 Å from its images. Its size is fixed, as are the atoms at its second boundary, 13.2 Å away. The perfect crystal's cell has 108 sites, and meshes that are about as dense. A learned potential proposed the defect's forms and the hops between them, some of several atoms at once, within about 4.5 Å of the boundary. An optimiser of ours then relaxed on r²SCAN's forces the forms that might be lowest, and the forms and saddles of the lowest routes, aiming at 0.03 eV/Å, on 6 k-points and with a Gaussian smearing of 0.25 eV. Those runs had no spin. Hops in which atoms pass from site to site in a ring round the cell were left out. Each relaxed hop was traced from end to end, in steps that move no atom by more than about 1 Å, so a short one may have no points but its ends and its top. No frequencies were calculated. Each energy is a single point on 30 k-points, with a search for lower electronic states, extrapolated from a smearing of 0.15 eV. There the program solves a few k-points and interpolates to the rest, and the search's trials take a coarser mesh. The other methods are such single points on r²SCAN's deciding structures, on 30 k-points, scaled to their own volume of Rh: PBEsol (390 eV, lengths × 0.9943) and RPBE (390 eV, lengths × 1.0142). Lengths, charges and moments are r²SCAN's. A route is a chain of hops that carries C on without end, at least partly along the named direction, and its migration barrier is its highest point over that defect's lowest form. Each activation energy counts from the lowest state in its own cell, so where the boundary binds the mover it can have a higher one than the crystal and still carry more. An activation energy adds the cost of forming that defect from the lowest state of C in the same cell, with the host's atoms taken from or given to the perfect crystal. C was made to travel only as an interstitial.", "known_errors": "In random cases without a gap, a second search, twice as hard and on another potential, changed the easiest direction's value by 0.03 eV on average (2% of the mean value), and by over 0.1 eV in 4 of 32, and the other direction's by 0.02 eV on average (1% of the mean value), and by over 0.1 eV in 3 of 32. In tests, mostly of metals' grain boundaries, a new search in a cell of about twice the area changed the easiest direction's value by 0.15 eV on average (8% of the mean value), and by over 0.1 eV in 7 of 12, and the other direction's by 0.13 eV on average (6% of the mean value), and by over 0.1 eV in 3 of 11. One ordered boundary or interface at 0 K isn't a real one, which is more disordered and has many routes.", "lab_check": "This sort missed its lab check, of activation energies in metals. Differences between guests in one metal were off by 0.41 eV, or 148% of their measured size. Differences between metals' self-diffusion were off by 0.50 eV, or 54% of their measured size. Most guests' measurements are of the triple product, which includes segregation, and were compared with the route's top over the guest in the perfect crystal. The median of three of our higher-energy boundaries stood for a polycrystal. Each was taken in its easiest direction, though a real polycrystal needs the harder ones too.", "clean_boundary": {"method": "r²SCAN", "crystal": "fcc", "sigma": 3, "disorientation_deg": 60.0, "energy_J_m2": 0.133, "excess_volume_A": 0.0, "work_of_separation_J_m2": 4.39, "roomiest_hole_radius_A": 1.9, "roomiest_hole_radius_in_the_bulk_A": 1.9, "repeat_in_coincidence_cells": 1, "found_by": "A search of 3,485 trials on interatomic potentials, ranked by the learned PET-MAD, varied the grains' slide, the boundary's number of atoms and its repeat, at the crystal's composition. r²SCAN relaxed the lowest candidates, and this is the lowest of those that ended soundly, or the simplest that ties with it."}, "in_the_perfect_crystal": [{"defect": "C on a site", "searched": {"PET-MAD": {"starts": 5, "forms": 1}, "r²SCAN": {"forms": 1}}, "forms": [{"form": "A", "C": {"neighbours_A": {"Rh": [1.96, 1.96, 1.96, 1.96, 2.0]}, "next_atom_beyond_those_A": 3.29, "Voronoi_volume_A3": 10.8, "from_the_nearest_Rh_site_A": 1.86, "Bader_charge_e": -0.52}, "over_the_lowest_form_eV": {"r²SCAN": 0.0}}], "lowest_form_over_the_lowest_state_of_C_here_eV": {"r²SCAN": 1.31, "PBEsol": 1.56, "RPBE": 1.27}}, {"defect": "C as an interstitial", "searched": {"PET-MAD": {"starts": 23, "forms": 2, "paths": 8}, "r²SCAN": {"forms": 2, "paths": 1}}, "forms": [{"form": "A", "C": {"neighbours_A": {"Rh": [2.0, 2.0, 2.0, 2.0, 2.0, 2.0]}, "next_atom_beyond_those_A": 3.34, "Voronoi_volume_A3": 8.0, "Bader_charge_e": -0.59}, "over_the_lowest_form_eV": {"r²SCAN": 0.0}}, {"form": "B", "C": {"neighbours_A": {"Rh": [1.86, 1.86, 1.86, 1.86]}, "next_atom_beyond_those_A": 3.18, "Voronoi_volume_A3": 9.7, "Bader_charge_e": -0.39}, "over_the_lowest_form_eV": {"r²SCAN": 1.24}}], "lowest_form_over_the_lowest_state_of_C_here_eV": {"r²SCAN": 0.0, "PBEsol": 0.0, "RPBE": 0.0}, "main_hops": [{"hop": 1, "between_forms": ["A", "B"], "atoms_that_move_A": [["C", 1.64]], "C_at_the_top": {"neighbours_A": {"Rh": [1.82, 1.82, 1.82]}, "next_atom_beyond_those_A": 2.25, "Voronoi_volume_A3": 9.2, "Bader_charge_e": -0.42}, "top_over_its_two_ends_eV": {"r²SCAN": [1.61, 0.37]}, "top_over_the_lowest_form_eV": {"r²SCAN": 1.61}}], "lowest_route_in_any_direction": {"hops_in_a_repeat": 2, "repeat_A": 2.69, "highest_hop": 1, "migration_barrier_eV": {"r²SCAN": 1.61, "PBEsol": 1.82, "RPBE": 1.54}}}], "at_the_boundary": [{"defect": "C on a site", "searched": {"PET-MAD": {"starts": 15, "forms": 5}, "r²SCAN": {"forms": 3}}, "forms": [{"form": "A", "C": {"height_A": 3.27, "neighbours_A": {"Rh": [1.96, 1.96, 1.96, 1.97, 2.0]}, "next_atom_beyond_those_A": 3.28, "Voronoi_volume_A3": 10.8, "from_the_nearest_Rh_site_A": 1.86, "Bader_charge_e": -0.52}, "over_the_lowest_form_eV": {"r²SCAN": 0.0}}, {"form": "B", "C": {"height_A": 1.1, "neighbours_A": {"Rh": [1.95, 1.96, 1.97, 1.97, 2.0]}, "next_atom_beyond_those_A": 3.28, "Voronoi_volume_A3": 10.8, "from_the_nearest_Rh_site_A": 1.87, "Bader_charge_e": -0.52}, "over_the_lowest_form_eV": {"r²SCAN": 0.06}}, {"form": "C", "C": {"height_A": 3.32, "neighbours_A": {"Rh": [1.96, 1.96, 1.96, 1.96, 2.01]}, "next_atom_beyond_those_A": 3.28, "Voronoi_volume_A3": 10.8, "from_the_nearest_Rh_site_A": 1.85, "Bader_charge_e": -0.52}, "over_the_lowest_form_eV": {"r²SCAN": 0.09}}], "lowest_form_over_the_lowest_state_of_C_here_eV": {"r²SCAN": 1.19, "PBEsol": 1.45, "RPBE": 1.17}}, {"defect": "C as an interstitial", "searched": {"PET-MAD": {"starts": 44, "forms": 6, "paths": 36}, "r²SCAN": {"forms": 3, "paths": 1, "further_tops_looked_at": 1}}, "forms": [{"form": "A", "C": {"height_A": 3.28, "neighbours_A": {"Rh": [1.99, 2.0, 2.0, 2.0, 2.0, 2.0]}, "next_atom_beyond_those_A": 3.33, "Voronoi_volume_A3": 8.0, "Bader_charge_e": -0.59}, "over_the_lowest_form_eV": {"r²SCAN": 0.0}}, {"form": "B", "C": {"height_A": 1.15, "neighbours_A": {"Rh": [1.98, 1.98, 1.98, 2.01, 2.01, 2.01]}, "next_atom_beyond_those_A": 3.3, "Voronoi_volume_A3": 8.0, "Bader_charge_e": -0.6}, "over_the_lowest_form_eV": {"r²SCAN": 0.14}}, {"form": "C", "C": {"height_A": 0.66, "neighbours_A": {"Rh": [1.83, 1.87, 1.88, 1.88]}, "next_atom_beyond_those_A": 2.93, "Voronoi_volume_A3": 9.6, "Bader_charge_e": -0.4}, "over_the_lowest_form_eV": {"r²SCAN": 0.93}}], "lowest_form_over_the_lowest_state_of_C_here_eV": {"r²SCAN": 0.0, "PBEsol": 0.0, "RPBE": 0.0}, "main_hops": [{"hop": 1, "between_forms": ["B", "C"], "atoms_that_move_A": [["C", 1.62]], "C_at_the_top": {"height_A": 0.83, "neighbours_A": {"Rh": [1.82, 1.84, 1.84]}, "next_atom_beyond_those_A": 2.3, "Voronoi_volume_A3": 9.2, "Bader_charge_e": -0.44}, "top_over_its_two_ends_eV": {"r²SCAN": [1.24, 0.45]}, "top_over_the_lowest_form_eV": {"r²SCAN": 1.38}}], "lowest_route_along_[1-10]": {"hops_in_a_repeat": 2, "repeat_A": {"[1-10]": 1.34, "[11-2]": 2.33}, "highest_hop": 1, "migration_barrier_eV": {"r²SCAN": 1.38, "PBEsol": 1.58, "RPBE": 1.34}}, "lowest_route_along_[11-2]": {"hops_in_a_repeat": 2, "repeat_A": {"[1-10]": 1.34, "[11-2]": 2.33}, "highest_hop": 1, "migration_barrier_eV": {"r²SCAN": 1.38, "PBEsol": 1.58, "RPBE": 1.34}}}], "result": {"in the perfect crystal": {"carried_in_r²SCAN_by": "C as an interstitial", "activation_energy_eV": {"r²SCAN": 1.61, "PBEsol": 1.82, "RPBE": 1.54}}, "along [1-10]": {"carried_in_r²SCAN_by": "C as an interstitial", "activation_energy_eV": {"r²SCAN": 1.38, "PBEsol": 1.58, "RPBE": 1.34}}, "along [11-2]": {"carried_in_r²SCAN_by": "C as an interstitial", "activation_energy_eV": {"r²SCAN": 1.38, "PBEsol": 1.58, "RPBE": 1.34}}, "segregation_energy_eV_negative_if_bound": {"r²SCAN": 0.0, "PBEsol": 0.0, "RPBE": 0.0}, "easiest_top_over_the_lowest_state_in_the_perfect_crystal_eV": {"r²SCAN": 1.38, "PBEsol": 1.58, "RPBE": 1.34}, "easiest_direction_less_the_perfect_crystal_eV": {"r²SCAN": -0.23, "PBEsol": -0.24, "RPBE": -0.2}, "agreement": "The methods agree on the sign. In r²SCAN, PBEsol and RPBE the activation energy is lower along the boundary. They span 0.04 eV, or 17% of the largest.", "with_the_segregation_energy_counted": {"about": "That difference plus the segregation energy is the change in the activation energy of the flux of C, while it's dilute and in equilibrium with the perfect crystal. A strongly bound one soon fills its sites, and then gains less.", "easiest_direction_less_the_perfect_crystal_eV": {"r²SCAN": -0.23, "PBEsol": -0.24, "RPBE": -0.2}, "agreement": "The methods agree on the sign. In r²SCAN, PBEsol and RPBE that flux has a lower activation energy along the boundary. They span 0.04 eV, or 17% of the largest."}, "log10_rates": {"about": "The common logarithm of (kT/h) exp(−E/kT), per second, with that activation energy as E. The prefactor is assumed, and entropies and correlation are left out, so it may be off by a few powers of ten.", "at_100_C": {"easiest direction": {"r²SCAN": -5.7, "PBEsol": -8.4, "RPBE": -5.2, "spread": 3.2}, "perfect crystal": {"r²SCAN": -8.9, "PBEsol": -11.7, "RPBE": -7.9, "spread": 3.8}}, "at_400_C": {"easiest direction": {"r²SCAN": 2.8, "PBEsol": 1.3, "RPBE": 3.1, "spread": 1.8}, "perfect crystal": {"r²SCAN": 1.1, "PBEsol": -0.5, "RPBE": 1.6, "spread": 2.1}}}}, "structures": {"of": "C as an interstitial, at the boundary, relaxed in r²SCAN", "cell_A": [[8.0623, 4.6548, 0.0], [-8.0623, 4.6548, 0.0], [0.0, 0.0, 26.3366]], "boundary_at_z_A": 13.17, "symbols": "Rh Rh Rh Rh Rh Rh Rh Rh Rh Rh Rh Rh Rh Rh Rh Rh Rh Rh Rh Rh Rh Rh Rh Rh Rh Rh Rh Rh Rh Rh Rh Rh Rh Rh Rh Rh Rh Rh Rh Rh Rh Rh Rh Rh Rh Rh Rh Rh Rh Rh Rh Rh Rh Rh Rh Rh Rh Rh Rh Rh Rh Rh Rh Rh Rh Rh Rh Rh Rh Rh Rh Rh Rh Rh Rh Rh Rh Rh Rh Rh Rh Rh Rh Rh Rh Rh Rh Rh Rh Rh Rh Rh Rh Rh Rh Rh Rh Rh Rh Rh Rh Rh Rh Rh Rh Rh Rh Rh Rh Rh Rh Rh Rh Rh Rh Rh Rh Rh Rh Rh Rh Rh Rh Rh Rh Rh Rh Rh Rh Rh Rh Rh Rh Rh Rh Rh Rh Rh Rh Rh Rh Rh Rh Rh C", "lowest_form_A": [[-3.36, 5.82, 0.0], [-2.02, 3.49, 0.0], [-0.67, 5.82, 0.0], [0.67, 8.15, 0.0], [0.67, 3.49, 0.0], [2.02, 5.82, 0.0], [3.36, 8.15, 0.0], [2.02, 1.16, 0.0], [3.36, 3.49, 0.0], [4.7, 5.82, 0.0], [6.05, 3.49, 0.0], [7.39, 5.82, 0.0], [-4.7, 5.04, 2.19], [-2.02, 6.59, 4.38], [-3.36, 5.82, 6.57], [-4.64, 5.0, 8.72], [-2.01, 6.58, 10.98], [-3.36, 5.81, 13.2], [-2.02, 6.59, 15.39], [-4.7, 5.04, 17.58], [-3.36, 5.82, 19.77], [-2.02, 6.59, 21.96], [-4.7, 5.04, 24.14], [-3.36, 2.71, 2.2], [-0.68, 4.27, 4.38], [-2.02, 3.49, 6.58], [-3.37, 2.7, 8.78], [-0.67, 4.27, 10.98], [-2.02, 3.49, 13.19], [-0.68, 4.27, 15.39], [-3.36, 2.71, 17.58], [-2.02, 3.49, 19.77], [-0.67, 4.27, 21.96], [-3.36, 2.71, 24.14], [-2.02, 5.04, 2.2], [0.67, 6.59, 4.38], [-0.68, 5.82, 6.58], [-2.01, 5.05, 8.78], [0.66, 6.59, 10.98], [-0.68, 5.82, 13.19], [0.67, 6.59, 15.39], [-2.02, 5.04, 17.58], [-0.68, 5.82, 19.77], [0.67, 6.59, 21.96], [-2.02, 5.04, 24.14], [-0.67, 7.37, 2.2], [2.01, 8.92, 4.37], [0.67, 8.14, 6.57], [-0.67, 7.36, 8.78], [2.01, 8.84, 11.04], [0.66, 8.14, 13.2], [2.01, 8.92, 15.4], [-0.68, 7.37, 17.58], [0.67, 8.14, 19.77], [2.01, 8.92, 21.96], [-0.67, 7.37, 24.14], [-0.67, 2.72, 2.2], [2.01, 4.27, 4.38], [0.66, 3.49, 6.57], [-0.71, 2.73, 8.76], [2.01, 4.3, 11.0], [0.67, 3.5, 13.2], [2.01, 4.27, 15.4], [-0.68, 2.71, 17.58], [0.67, 3.49, 19.77], [2.01, 4.27, 21.96], [-0.67, 2.71, 24.14], [0.67, 5.04, 2.2], [3.36, 6.59, 4.38], [2.01, 5.81, 6.58], [0.66, 5.04, 8.78], [3.36, 6.59, 10.98], [2.01, 5.82, 13.19], [3.36, 6.59, 15.39], [0.67, 5.04, 17.58], [2.01, 5.82, 19.77], [3.36, 6.59, 21.96], [0.67, 5.04, 24.14], [2.01, 7.37, 2.2], [4.7, 8.92, 4.38], [3.35, 8.14, 6.57], [2.01, 7.33, 8.76], [4.73, 8.9, 11.0], [3.36, 8.14, 13.2], [4.7, 8.92, 15.4], [2.01, 7.37, 17.58], [3.36, 8.14, 19.77], [4.7, 8.92, 21.96], [2.01, 7.37, 24.14], [0.67, 0.39, 2.19], [3.36, 1.94, 4.37], [2.01, 1.16, 6.53], [0.6, 0.35, 8.72], [3.42, 1.98, 11.04], [2.01, 1.16, 13.24], [3.36, 1.94, 15.4], [0.67, 0.38, 17.58], [2.01, 1.16, 19.77], [3.36, 1.94, 21.96], [0.67, 0.39, 24.14], [2.01, 2.71, 2.19], [4.7, 4.27, 4.38], [3.36, 3.49, 6.57], [2.01, 2.79, 8.72], [4.7, 4.28, 10.98], [3.35, 3.5, 13.2], [4.7, 4.27, 15.39], [2.01, 2.72, 17.58], [3.36, 3.49, 19.77], [4.7, 4.27, 21.96], [2.01, 2.71, 24.14], [3.36, 5.04, 2.2], [6.04, 6.59, 4.38], [4.7, 5.82, 6.58], [3.37, 5.04, 8.78], [6.04, 6.58, 10.98], [4.7, 5.82, 13.19], [6.04, 6.59, 15.39], [3.36, 5.04, 17.58], [4.7, 5.82, 19.77], [6.04, 6.59, 21.96], [3.36, 5.04, 24.14], [4.7, 2.72, 2.2], [7.39, 4.26, 4.38], [6.05, 3.49, 6.58], [4.73, 2.73, 8.76], [7.35, 4.24, 11.0], [6.04, 3.48, 13.19], [7.38, 4.26, 15.4], [4.7, 2.71, 17.58], [6.04, 3.49, 19.77], [7.39, 4.27, 21.96], [4.7, 2.71, 24.14], [6.05, 5.04, 2.2], [8.73, 6.59, 4.37], [7.38, 5.82, 6.57], [6.04, 5.05, 8.78], [8.66, 6.63, 11.04], [7.38, 5.81, 13.2], [8.73, 6.59, 15.4], [6.04, 5.04, 17.58], [7.39, 5.82, 19.77], [8.73, 6.59, 21.96], [6.04, 5.04, 24.14], [-6.05, 5.82, 9.88]], "top_of_the_easiest_route_A": [[-3.36, 5.82, 0.0], [-2.02, 3.49, 0.0], [-0.67, 5.82, 0.0], [0.67, 8.15, 0.0], [0.67, 3.49, 0.0], [2.02, 5.82, 0.0], [3.36, 8.15, 0.0], [2.02, 1.16, 0.0], [3.36, 3.49, 0.0], [4.7, 5.82, 0.0], [6.05, 3.49, 0.0], [7.39, 5.82, 0.0], [-4.7, 5.04, 2.19], [-2.0, 6.59, 4.37], [-3.34, 5.81, 6.55], [-4.7, 4.97, 8.68], [-1.98, 6.59, 10.94], [-3.42, 5.84, 13.17], [-2.05, 6.6, 15.38], [-4.73, 5.05, 17.58], [-3.38, 5.83, 19.77], [-2.03, 6.6, 21.96], [-4.71, 5.05, 24.14], [-3.35, 2.71, 2.19], [-0.67, 4.26, 4.37], [-2.0, 3.48, 6.57], [-3.34, 2.69, 8.76], [-0.67, 4.26, 10.96], [-2.04, 3.52, 13.17], [-0.7, 4.28, 15.39], [-3.38, 2.73, 17.58], [-2.04, 3.5, 19.78], [-0.69, 4.27, 21.96], [-3.37, 2.72, 24.14], [-2.01, 5.04, 2.19], [0.68, 6.59, 4.38], [-0.66, 5.81, 6.57], [-2.01, 5.03, 8.76], [0.68, 6.57, 10.96], [-0.71, 5.81, 13.17], [0.64, 6.6, 15.4], [-2.04, 5.05, 17.58], [-0.7, 5.83, 19.78], [0.66, 6.6, 21.96], [-2.02, 5.05, 24.15], [-0.66, 7.37, 2.19], [2.02, 8.91, 4.37], [0.68, 8.14, 6.57], [-0.65, 7.36, 8.76], [2.02, 8.89, 10.95], [0.61, 8.1, 13.17], [2.0, 8.89, 15.44], [-0.7, 7.38, 17.58], [0.65, 8.15, 19.77], [2.0, 8.93, 21.96], [-0.68, 7.37, 24.14], [-0.67, 2.71, 2.19], [2.02, 4.26, 4.37], [0.68, 3.48, 6.56], [-0.65, 2.71, 8.77], [2.03, 4.26, 10.96], [0.63, 3.5, 13.19], [1.97, 4.29, 15.44], [-0.7, 2.73, 17.59], [0.65, 3.5, 19.78], [2.0, 4.27, 21.96], [-0.68, 2.72, 24.14], [0.68, 5.04, 2.19], [3.37, 6.58, 4.37], [2.02, 5.81, 6.57], [0.68, 5.03, 8.77], [3.37, 6.58, 10.96], [1.96, 5.87, 13.19], [3.34, 6.6, 15.39], [0.64, 5.06, 17.59], [2.0, 5.82, 19.78], [3.35, 6.6, 21.96], [0.66, 5.05, 24.14], [2.02, 7.36, 2.19], [4.71, 8.91, 4.37], [3.37, 8.12, 6.54], [2.03, 7.34, 8.76], [4.72, 8.88, 10.94], [3.33, 8.14, 13.18], [4.67, 8.94, 15.38], [1.99, 7.36, 17.6], [3.34, 8.15, 19.77], [4.69, 8.93, 21.96], [2.01, 7.37, 24.14], [0.68, 0.38, 2.19], [3.37, 1.93, 4.37], [2.02, 1.15, 6.55], [0.69, 0.38, 8.77], [3.47, 1.87, 10.7], [1.82, 1.04, 13.32], [3.33, 1.96, 15.43], [0.65, 0.39, 17.59], [2.0, 1.17, 19.77], [3.35, 1.94, 21.96], [0.66, 0.39, 24.14], [2.02, 2.71, 2.19], [4.71, 4.26, 4.37], [3.37, 3.49, 6.55], [2.02, 2.71, 8.71], [4.73, 4.27, 10.95], [3.36, 3.71, 13.32], [4.72, 4.29, 15.44], [1.99, 2.73, 17.6], [3.34, 3.5, 19.77], [4.69, 4.27, 21.96], [2.01, 2.72, 24.15], [3.36, 5.04, 2.19], [6.06, 6.59, 4.38], [4.71, 5.81, 6.57], [3.37, 5.03, 8.77], [6.06, 6.59, 10.96], [4.71, 5.88, 13.17], [6.02, 6.62, 15.4], [3.34, 5.06, 17.59], [4.69, 5.83, 19.77], [6.03, 6.6, 21.97], [3.35, 5.04, 24.14], [4.71, 2.71, 2.19], [7.4, 4.26, 4.37], [6.07, 3.49, 6.54], [4.76, 2.74, 8.68], [7.4, 4.26, 10.96], [6.03, 3.5, 13.18], [7.37, 4.28, 15.39], [4.68, 2.72, 17.58], [6.03, 3.5, 19.77], [7.38, 4.27, 21.96], [4.69, 2.72, 24.14], [6.05, 5.04, 2.19], [8.74, 6.59, 4.37], [7.4, 5.81, 6.57], [6.07, 5.04, 8.76], [8.74, 6.58, 10.96], [7.32, 5.83, 13.19], [8.69, 6.62, 15.44], [6.04, 5.06, 17.6], [7.37, 5.83, 19.78], [8.72, 6.6, 21.96], [6.04, 5.05, 24.14], [2.78, 2.26, 12.34]]}, "run_times": ["search for forms and paths on the learned potential PET-MAD, 11 runs (108 to 145 atoms): 3 to 357 s each on 8 vCPUs (AMD EPYC, Intel Xeon).", "search for forms and paths on the learned potential PET-MAD (145 atoms): 792 s on 16 vCPUs (AMD EPYC).", "r²SCAN relaxations of forms, paths and saddles in the DFT code, 6 runs (144 to 145 atoms): 181 to 577 s each on 16 vCPUs (AMD EPYC, Intel Xeon).", "r²SCAN single point, with a search for lower electronic states, in the DFT code, 11 runs (108 to 145 atoms): 342 to 1,693 s each on 16 vCPUs (AMD EPYC, Intel Xeon, Intel Xeon Platinum 8375C).", "PBEsol stresses of the perfect crystal, for its lattice, in the DFT code (1 atoms): 6 s on 16 vCPUs (AMD EPYC).", "PBEsol single point, with a search for lower electronic states, in the DFT code, 5 runs (108 to 144 atoms): 207 to 874 s each on 16 vCPUs (AMD EPYC 9755, Intel Xeon, Intel Xeon 6975P-C).", "RPBE stresses of the perfect crystal, for its lattice, in the DFT code (1 atoms): 5 s on 16 vCPUs (AMD EPYC).", "RPBE single point, with a search for lower electronic states, in the DFT code, 5 runs (108 to 144 atoms): 138 to 772 s each on 16 vCPUs (AMD EPYC, AMD EPYC 9R45, Intel Xeon, Intel Xeon 6975P-C).", "PBEsol single point, with a search for lower electronic states, in the DFT code, 2 runs (145 atoms): 29 to 31 s each on one H100.", "RPBE single point, with a search for lower electronic states, in the DFT code, 2 runs (145 atoms): 33 to 34 s each on one H100.", "r²SCAN single point, with a search for lower electronic states, in the DFT code, 2 runs (108 to 144 atoms): 39 to 54 s each on one H200.", "r²SCAN relaxations of forms, paths and saddles in the DFT code, 4 runs (108 to 109 atoms): 269 to 455 s each on 8 vCPUs (AMD EPYC, Intel Xeon).", "PBEsol single point, with a search for lower electronic states, in the DFT code (108 atoms): 25 s on one H200.", "RPBE single point, with a search for lower electronic states, in the DFT code (108 atoms): 25 s on one H200."]}